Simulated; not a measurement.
{"formula": "Y3P2Te", "space_group": "P6_3/mmc", "property": "Bader charges", "method": {"name": "r²SCAN+rVV10, with Bader's analysis of the density", "program": "our DFT code", "known_error": "In our tests on over 100 crystals, our DFT code's and VASP's mean charges of an element differed by 0.01 e in the median, and by about 0.3 e at most, in perchlorates, where our DFT code's match a calculation with all the electrons."}, "notes": ["A Bader charge is not an oxidation state: in a salt it's usually smaller, and in an alloy it also counts how the atoms share the space.", "Our own script averages the atoms' charges, and gives any maximum of the density on a bond between two like atoms of a non-metal or metalloid to those atoms.", "Electrons between the atoms, as in an electride, count as an atom's unless the density has a maximum there.", "The values leave out spin–orbit coupling."], "caution": "The crystal's structure or ground state is in some doubt; see the notes after the results.", "structure": {"cell": {"a": 4.08, "c": 20.539}, "sites": [["Y", "2a", 0, 0, 0], ["Y", "4f", "1/3", "2/3", 0.1493], ["P", "4f", "1/3", "2/3", 0.5789], ["Te", "2b", 0, 0, 0.25]], "relaxed_in": "r²SCAN+rVV10", "starting_structure": "a guess, made by putting other elements into another crystal's structure, and relaxing or resizing it with learned potentials"}, "values": {"mean_charges_e": {"Y": 1.78, "P": -1.98, "Te": -1.37}, "mean_basin_volumes_Å3": {"Y": 15.6, "P": 31.1, "Te": 39.1}}, "ground_state": {"method": "r²SCAN+rVV10", "program": "our DFT code", "energy_above_hull_meV_per_atom": 0, "magnetic_order": "none"}, "notes_on_the_results": {"notes": ["The remaining notes are on the crystal's structure and ground state.", "Learned potentials relaxed some other structures of this formula and put them higher, and DFT didn't calculate them, so one may still be lower."]}, "run_times": {"this_property": ["Our DFT code, r²SCAN+rVV10 single point with Bader charges (12 atoms, 432 k-points): 12 s on 16 vCPUs (AMD EPYC)."]}}